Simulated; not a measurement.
{"formula": "Hf3Ni8Cu", "space_group": "R3m", "property": "orbital make-up of the electronic states", "method": {"name": "r²SCAN, with Löwdin's projections of the states", "program": "our DFT code", "known_error": "In our tests on 61 crystals, our DFT code and VASP agreed within 0.05 eV on a centre and 1 point on a share nine times in ten, but another choice of orbitals often changes a share by 10 to 60% of itself, and typically moves a centre by 0.1 eV, or by 0.3 for an early metal's d and 0.7 for a metal's p."}, "notes": ["Our DFT code projects the states on free atoms' orbitals, made orthogonal by Löwdin's method, and our own script averages over energy, so counts and shares are approximate.", "A shell's centre is the mean energy of the middle 80% of its filled states, over all its element's atoms, and its marks are the means around their 10% and 90% points. Its count includes its share of the bonds, so a formally empty shell has one too.", "Energies are from the Fermi level, and states are counted down to −12 eV, or −17 for Hf 5d. A shell may have gaps between its marks, so its centre is a mean and needn't be a level. Weight in a distant band can pull a mark far out, and the centre too.", "Densities of states are of both spins, and are converged to about 5%, except beside narrow peaks and in dips. Those at the Fermi level are averaged over about 0.1 eV, so beside a steep edge they take in its tail.", "The rest of the states lies in shells that aren't named, such as most elements' outer s, or in no orbital, as between the atoms. Most metals' empty p shells aren't projected on, so their neighbours' counts and shares take in part of that weight.", "These states are calculated without spin–orbit coupling, which would split Hf 5d."], "values": {"filled_shells": {"Hf 5d": {"electrons_per_atom": 3.2, "centre_eV": -2.91, "lower_mark_eV": -5.1, "upper_mark_eV": -0.6}, "Ni 3d": {"electrons_per_atom": 8.8, "centre_eV": -2.18, "lower_mark_eV": -3.9, "upper_mark_eV": -0.7}, "Cu 3d": {"electrons_per_atom": 9.7, "centre_eV": -2.99, "lower_mark_eV": -4.1, "upper_mark_eV": -1.7}}, "states_at_the_fermi_level_per_eV_per_atom": 0.73, "mean_states_per_eV_per_atom_in_ranges_from_the_fermi_level": {"−1.5 to 0 eV": 1.55, "−0.3 to 0 eV": 0.82, "0 to 0.3 eV": 0.55, "0 to 1.5 eV": 0.71}, "shares_at_the_fermi_level_percent": {"Ni 3d": 59, "Hf 5d": 20, "Cu 3d": 1, "the rest": 20}, "states_at_the_fermi_level_per_eV_per_atom_of_its_element": {"Hf 5d": 0.6, "Ni 3d": 0.64, "Cu 3d": 0.1}}, "structure": {"cell": {"a": 4.769, "c": 23.49}, "sites": [["Hf", "3a", 0, 0, 0], ["Hf", "3a", 0, 0, 0.1283], ["Hf", "3a", 0, 0, 0.5179], ["Ni", "3a", 0, 0, 0.3191], ["Ni", "3a", 0, 0, 0.8194], ["Ni", "9b", 0.1664, 0.8336, 0.4031], ["Ni", "9b", 0.1685, 0.8315, 0.9027], ["Cu", "3a", 0, 0, 0.6372]], "relaxed_in": "r²SCAN", "starting_structure": "a guess, made by putting other elements into a known structure and scaling its cell"}, "ground_state": {"method": "r²SCAN", "program": "our DFT code", "energy_above_hull_meV_per_atom": 48, "magnetic_order": "none"}, "notes_on_the_results": {"notes": ["Within 1.5 eV of the Fermi level the density of states, per eV and atom and averaged over about 0.1 eV, is highest (2.68) at −1.25 eV. Within 1.5 eV of the Fermi level it is lowest (0.36) at +0.60 eV."]}, "run_times": {"this_property": ["Our DFT code, r²SCAN single point with density of states (12 atoms, 9×9×9 k-mesh, 16×16×16 k-mesh for the density of states): 2.7 min on 16 vCPUs (Intel Xeon)."]}}